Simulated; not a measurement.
{"property": "how strain changes a point defect's energies", "host": "wurtzite ZnO", "formula": "ZnO", "defect": "Mg on a site of Zn", "symbol": "Mg_Zn", "method": "Plane-wave PAW DFT, in a supercell of 140 sites with one k-point away from Γ, Gaussian smearing of 0.01 eV and no symmetry, at 0 K and without vibrations, dispersion or spin–orbit coupling. Each charge starts from its own lowest site, structure and spin, which a search of many sites, rebonded shapes and random moves had found in r²SCAN and HSE06, without strain and with an older build. HSE06 relaxed the atoms to 0.005 eV/Å without strain, and to 0.01 at each strain of the series. DD-r²SCAN and r²SCAN each moved the atoms again, without strain. Each method has its own lattice and elastic constants, and its cutoff's middle is 510 eV in HSE06, 570 eV in DD-r²SCAN and 570 eV in r²SCAN. DD-r²SCAN is a dielectric-dependent global hybrid on r²SCAN, whose 23.1% of exact exchange is the inverse of r²SCAN's optical permittivity. Each relaxed cell was searched for lower electronic states. A strained one starts from the unstrained structure and magnetic order, so another form may come lower under strain. Dipoles come from the stress less the perfect supercell's, averaged over the defect's own symmetry.", "known_error": "Against measurements, and as a share of their mean size, HSE06 missed the volumes of 12 dopants in Si, Ge, GaAs and diamond by 20% on average, the pressure shifts of 16 levels in Si, Ge, GaAs and InP by 19%, and the traceless dipoles of 6 defects in Si and diamond by 26%, with every clear sign right. Most of those levels' shifts are largely the band's own. No other host was checked, and so no oxide or nitride.", "definitions": "Strain and stress are positive in tension. The conventional cell's a lies along x and its b in the plane of x and y, and tensors are listed as xx, yy, zz, yz, xz and xy. The elastic dipole is minus the formation energy's slope in the strain, with the atoms' chemical potentials fixed. The relaxation volume is that energy's slope in the pressure, where 1 Å³ is 6.24 meV/GPa. It's the crystal's change of volume at a fixed number of sites. An atom's listed neighbours are only its nearest, and may leave out bonds that are over about a tenth longer. Under biaxial strain the crystal is a film on the named plane with a free face, and under uniaxial stress a bar along the named direction with free sides, both by linear elasticity. The values hold only for the printed form and its copies under the host's symmetry. Any form on an unlike site or along an unlike bond (basal instead of along c, or the reverse) wasn't strained, though it can lie close in energy and have slopes of the other sign.", "notes": [], "host_crystal": {"space_group": "P6_3mc", "a_b_c_Å": {"HSE06": [3.249, 3.249, 5.221], "DD-r²SCAN": [3.226, 3.226, 5.176], "r²SCAN": [3.236, 3.236, 5.211]}, "volume_per_atom_Å3": {"HSE06": 11.94, "DD-r²SCAN": 11.66, "r²SCAN": 11.81}, "bulk_modulus_GPa": {"HSE06": 145, "DD-r²SCAN": 158, "r²SCAN": 150}, "elastic_constants_in_HSE06_GPa": {"C11": 213, "C12": 121, "C13": 105, "C33": 219, "C44": 43, "C66": 46}, "band_gap_eV": {"HSE06": 2.52, "DD-r²SCAN": 3.41, "r²SCAN": 1.26}, "gap_under_pressure_meV_per_GPa": {"HSE06": 16.1, "DD-r²SCAN": 15.4, "r²SCAN": 10.3}}, "states": [{"charge": 0, "net_spin_μB": 0, "structure_in_HSE06": {"point_group_within_0.1_Å": "3m", "in_words": "One Mg has 4 O at 1.97 Å, and lies on a site of Zn, which in the perfect crystal has 4 neighbours at a mean 1.98 Å.", "nearest_atoms_Å": ["Mg 0.00 0.00 0.00", "O 0.00 1.87 -0.61", "O 1.62 -0.93 -0.61", "O -1.62 -0.93 -0.61", "O 0.00 0.00 1.97"]}, "Bader_charges_and_volumes_in_HSE06": "Mg +1.73 e and 5.1 Å³; the perfect host's O -1.31 e and 13.4 Å³; the perfect host's Zn +1.31 e and 10.4 Å³", "elastic_dipole_eV": {"HSE06": [-0.1, -0.1, -0.5, 0.0, 0.0, 0.0], "DD-r²SCAN": [0.0, 0.0, -0.4, 0.0, 0.0, 0.0], "r²SCAN": [0.1, 0.1, -0.3, 0.0, 0.0, 0.0]}, "relaxation_volume_Å3": {"HSE06": -0.3, "DD-r²SCAN": -0.1, "r²SCAN": 0.0}, "slopes_of_the_formation_energy": {"meV_per_%_of_biaxial_strain": {"(0 0 1)": {"HSE06": -3, "DD-r²SCAN": -5, "r²SCAN": -6}}, "meV_per_%_of_strain_under_uniaxial_stress": {"[1 0 0]": {"HSE06": -1, "DD-r²SCAN": -1, "r²SCAN": -1}}}}], "agreement_of_the_methods": "Each of the defect's volumes and slopes has 3 methods. All are close to zero in every method.", "series_in_HSE06": {"hydrostatic_pressure": {"volume_change_%": [-1.5, 0.0, 1.5], "pressure_GPa": [2.25, 0.0, -2.1], "band_gap_eV": [2.559, 2.524, 2.489], "charge_0": {"change_in_formation_energy_meV": [-4, 0, 3], "mean_distance_from_Mg_to_its_4_nearest_O_Å": [1.956, 1.967, 1.977]}}, "biaxial_strain_on_(0 0 1)": {"strain_%": [-2.0, -1.0, 0.0, 1.0, 2.0], "stress_GPa": [-4.88, -2.39, 0.0, 2.27, 4.43], "volume_change_per_unit_strain": 1.04, "band_gap_eV": [2.508, 2.519, 2.524, 2.523, 2.516], "charge_0": {"change_in_formation_energy_meV": [4, 2, 0, -3, -7], "mean_distance_from_Mg_to_its_4_nearest_O_Å": [1.951, 1.959, 1.967, 1.975, 1.985]}}, "uniaxial_stress_along_[1 0 0]": {"strain_%": [-1.0, 0.0, 1.0], "stress_GPa": [-1.33, 0.0, 1.3], "volume_change_per_unit_strain": 0.29, "band_gap_eV": [2.506, 2.524, 2.507], "charge_0": {"change_in_formation_energy_meV": [1, 0, -1], "mean_distance_from_Mg_to_its_4_nearest_O_Å": [1.965, 1.967, 1.969]}}}, "run_times": ["HSE06 relaxation and search for lower states of the perfect supercell, in the DFT code (140 atoms): 24 s on one H200.", "HSE06 relaxation and search for lower states, in the DFT code (140 atoms): 551 s on 16 vCPUs (AMD EPYC).", "HSE06 relaxations and searches for lower states under strain of the perfect supercell, in the DFT code (140 atoms): 40 s on one H100.", "HSE06 relaxations and searches for lower states under strain of the perfect supercell, in the DFT code, 2 runs (140 atoms): 40 to 72 s each on one H200.", "HSE06 relaxations and searches for lower states under strain, in the DFT code (140 atoms): 7,489 s on 16 vCPUs (Intel Xeon).", "DD-r²SCAN relaxation and search for lower states of the perfect supercell, in the DFT code (140 atoms): 31 s on one H200.", "DD-r²SCAN relaxation and search for lower states, in the DFT code (140 atoms): 2,228 s on 16 vCPUs (Intel Xeon).", "r²SCAN relaxation and search for lower states of the perfect supercell, in the DFT code (140 atoms): 112 s on 8 vCPUs (AMD EPYC).", "r²SCAN relaxation and search for lower states, in the DFT code (140 atoms): 265 s on 8 vCPUs (Intel Xeon)."]}